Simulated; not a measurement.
{"formula": "Cs2TiPo3O12", "space_group": "R-3m", "property": "band gap", "method": {"name": "HSE06, without phonons or spin–orbit coupling, but for the values that name the coupling", "program": "dft", "known_error": "In our tests on 150 semiconductors to which it gave 1 to 4 eV, HSE06 missed the measured gap by 0.3 eV on average, and was up to about 1 eV too narrow in ionic ones."}, "notes": ["HSE06's band edges were sought on its k-mesh, at points where the ground state's bands lie at or near their edges, and where its own levels pointed to a narrower gap. So a place that symmetry doesn't fix is usually taken from those bands, and is only rough.", "The change that spin–orbit coupling makes to the gap is from HSE06 made self-consistent with it.", "Coordinates of k are in the reciprocal axes of the conventional cell.", "The remaining notes are on the crystal's structure and ground state.", "Nearly all the compounds of Po from which the hull is built are copies of like elements' compounds, so a missing competing phase is likelier than usual."], "values": {"band_gap_eV": 1.46, "gap_type": "indirect", "valence_top_at": "near k = (0.28, 0.03, 1.33)", "conduction_bottom_at": "Γ", "least_direct_gap_eV": 1.51, "least_direct_gap_at": "Γ", "band_gap_with_spin_orbit_eV": 1.5, "least_direct_gap_with_spin_orbit_eV": 1.55}, "structure": {"cell": {"a": 7.567, "c": 17.956}, "sites": [["Cs", "6c", 0, 0, 0.3683], ["Ti", "3a", 0, 0, 0], ["Po", "9d", 0.5, 0, 0.5], ["O", "18h", 0.1237, 0.8763, 0.9399], ["O", "18h", 0.1321, 0.8679, 0.1971]], "relaxed_in": "r²SCAN", "starting_structure": "a guess, made by putting other elements into another crystal's structure, with its cell estimated from like compounds, by learned potentials and a fit to DFT's volumes"}, "ground_state": {"method": "r²SCAN", "program": "dft", "energy_above_hull_meV_per_atom": 62, "band_gap_eV": 0.65, "band_gap_with_spin_orbit_eV": 0.69, "magnetic_order": "none"}, "notes_on_the_results": {"notes": ["The coupling changes the ground state's gap by at most a third, and on average narrows its direct gaps by under a third of the least one, so the bands are taken not to be inverted by it."]}, "run_times": {"this_property": ["HSE06 single point with band energies, 3 runs (18 atoms): from 20 s (3×3×3 k-mesh, bands at 4 k-points) to 78 s (50 k-points, bands at 3 k-points) on 16 vCPUs, summing to 2.0 min.", "HSE06+SOC single point with band energies (18 atoms, 50 k-points, bands at 2 k-points): 9.1 min on 32 vCPUs (Intel Xeon).", "Together these used 5.4 vCPU-hours."]}}